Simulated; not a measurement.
{"formula": "GdReH9", "space_group": "P6_3/mmc", "property": "band gap", "method": {"name": "HSE06, without phonons or spin–orbit coupling", "program": "dft", "known_error": "In our tests on 27 semiconductors to which it gave under 1 eV, HSE06 missed the measured gap by 0.2 eV on average."}, "notes": ["Whether the gap is direct is judged in the zone of the magnetic cell, which is twice as large as the crystal's primitive cell and folds its bands.", "HSE06 with spin–orbit coupling isn't set up here for magnets.", "Spin–orbit coupling, which is left out, may change this gap.", "The remaining notes are on the crystal's structure and ground state.", "The ground state's two gaps alone don't show whether spin–orbit coupling has inverted the bands.", "r²SCAN can choose the wrong magnetic order, or give one to a crystal that really has none."], "caution": "The crystal's structure or ground state is in some doubt; see the notes after the results.", "values": {"band_gap_eV": 0.58, "gap_type": "indirect", "least_direct_gap_eV": 0.73, "band_gap_with_spin_orbit_eV": null}, "structure": {"cell": {"a": 4.821, "c": 8.51}, "sites": [["Gd", "2a", 0, 0, 0], ["Re", "2c", "1/3", "2/3", 0.25], ["H", "6h", 0.13, 0.26, 0.25], ["H", "12k", 0.4784, 0.9568, 0.1085]], "relaxed_in": "r²SCAN", "starting_structure": "a guess, made by putting other elements into another crystal's structure, and relaxing or resizing it with learned potentials"}, "ground_state": {"method": "r²SCAN", "program": "dft", "energy_above_hull_meV_per_atom": 47, "band_gap_eV": 0.18, "band_gap_with_spin_orbit_eV": 0.09, "magnetic_order": "antiferromagnetic"}, "notes_on_the_results": {"notes": ["The remaining notes are on the crystal's structure and ground state.", "In its magnetic order, a distortion strains the crystal by up to 0.5% and shifts atoms by up to 0.07 Å, which is averaged out in the structure that is given."]}, "run_times": {"this_property": ["HSE06 single point with band energies, 3 runs (44 atoms, 45 k-points, spin-polarised): from 2.5 min (bands at 12 k-points) to 3.9 min (bands at 11 k-points) on 16 vCPUs (Intel Xeon), summing to 10 min.", "HSE06 single point with band energies (44 atoms, 45 k-points, bands at 11 k-points, spin-polarised): 44 s on 32 vCPUs (AMD EPYC).", "PBEsol+U single point, 2 runs (44 atoms, 12 k-points, spin-polarised): 14 to 29 s each on 4 vCPUs (Intel Xeon).", "PBEsol+U search for the lowest filling of the orbitals (44 atoms, 12 k-points, spin-polarised, light settings): 13 s on 4 vCPUs (Intel Xeon).", "Together these used 3.2 vCPU-hours."]}}